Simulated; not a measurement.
{"formula": "Gd3CmZr4O14", "space_group": "R-3m", "property": "magnetic ground state among collinear orders", "method": {"name": "r²SCAN", "program": "dft", "known_error": "On compounds of Ce, Yb and the actinides in our tests, it told rightly whether a magnet has a net moment or is an antiferromagnet in 29 of 41, and gave moments to 30 of 43 that have no magnetic order."}, "notes": ["The moments are spins alone, and a site's is that within a sphere whose radius is about 0.4 of its atom's shortest bond.", "The values with spin–orbit coupling rest on a further run, with no atom moved and the spins started along c. All the others leave it out.", "Nearly all the compounds of Cm from which the hull is built are copies of like elements' compounds, so a missing competing phase is likelier than usual.", "The gap in r²SCAN is typically 20 to 30% too narrow, by our tests.", "With spin–orbit coupling a gap in r²SCAN is usually too narrow, so it needn't be nearer the real one than the gap without."], "caution": "Some of these results are doubtful; see the notes after them.", "structure": {"cell": {"a": 7.495, "c": 18.352}, "sites": [["Gd", "9d", 0.5, 0, 0.5], ["Cm", "3a", 0, 0, 0], ["Zr", "3b", 0, 0, 0.5], ["Zr", "9e", 0.5, 0, 0], ["O", "6c", 0, 0, 0.1271], ["O", "18h", 0.1414, 0.8586, 0.4457], ["O", "18h", 0.141, 0.859, 0.6962]], "relaxed_in": "r²SCAN", "starting_structure": "a guess, made by putting other elements into another crystal's structure, with its cell estimated from like compounds, by learned potentials and a fit to DFT's volumes"}, "values": {"magnetic_order": "ferrimagnetic", "kind_of_order_is_decided_in_this_method": false, "net_moment_μB_per_formula_unit": 14.0, "magnetisation_T": 0.55, "site_moments_μB": {"Gd": 6.86, "Cm": -6.4}, "with_spin_orbit": {"sizes_of_spin_moments_μB": {"Gd": 6.82, "Cm": 6.22}, "net_spin_moment_μB_per_formula_unit": 14.08}, "without_it_on_the_same_k_points": {"sizes_of_spin_moments_μB": {"Gd": 6.86, "Cm": 6.4}, "net_spin_moment_μB_per_formula_unit": 14.0}, "list_of_orders": [{"order": "the ground state's order (spins opposed in none of the Cm–Cm pairs at 7.49 Å, none of the Gd–Gd pairs at 3.75 Å and all of the Cm–Gd pairs at 3.75 Å)", "energy_meV_per_magnetic_atom": -4.1}, {"order": "spins opposed in half of the Cm–Cm pairs at 7.49 Å, 1/3 of the Gd–Gd pairs at 3.75 Å and 5/6 of the Cm–Gd pairs at 3.75 Å", "energy_meV_per_magnetic_atom": -4.0}, {"order": "spins opposed in 2/3 of the Cm–Cm pairs at 7.49 Å, 2/3 of the Gd–Gd pairs at 3.75 Å and 2/3 of the Cm–Gd pairs at 3.75 Å", "energy_meV_per_magnetic_atom": -3.8}, {"order": "parallel spins", "energy_meV_per_magnetic_atom": 0}]}, "ground_state": {"method": "r²SCAN", "program": "dft", "energy_above_hull_meV_per_atom": 14}, "notes_on_the_results": {"notes": ["By their coarse meshes of k-points, the list's energies can be several meV off.", "The magnetic order is undecided, since the lowest states are too close to rank with confidence. One of them has opposed spins and no net moment, and the values are for another. Spins are opposed in all of the Cm–Gd pairs at 3.75 Å and in none of the Gd–Gd pairs at 3.75 Å.", "This is the lowest state found from nine collinear starts. The list's distances and energies, per Gd or Cm atom, are from rougher runs with fewer k-points, on the structure relaxed from parallel spins. With the full k-points, and relaxed only where that promised a gain, this state lies 4.1 meV per Gd or Cm atom below parallel spins. Relaxing this order promised next to no gain, so its structure is the one to which the parallel start relaxed. The list leaves out further states, from −3.8 up."]}}